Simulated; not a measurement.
{"title": "Diffusion of Cd through Ta₂AlC, as an interstitial", "series": ["Cd in conducting carbides, between the sites", "Guests in Ta₂AlC, between the sites"], "method": "Plane-wave PAW DFT in our DFT code, in a neutral periodic cell of the ideal crystal, of fixed size, at 0 K, with no zero-point energy or spin–orbit coupling. The learned potential PET-OMat-S 1.0 proposed starting structures, and gives none of the values. r²SCAN relaxed them with quicker settings: a 2×2×2 k-mesh, a smearing of 0.2 eV, coarser grids, larger cores for a host's late metals, and plane waves that fade out around 390 eV. r²SCAN's energies are single points at those structures, on a 6×6×5 mesh (interpolated from a coarser one) with that cutoff at 390 eV and a search for lower electronic and magnetic states, and are extrapolated from a smearing of 0.1 eV to none. PBEsol, RPBE and optB86b-vdW gave single points on the coarse mesh, with spin only where r²SCAN has moments and with those structures stretched to each one's own lattice, and take r²SCAN's correction for the mesh. Tantalum has 13 valence electrons.", "search": "The potential found 29 forms and tried 121 paths between them. r²SCAN then made 37 relaxations, screened the saddles that could matter by single points, and made 40 climbing-image elastic bands, from bent starts. No saddle's vibrations were calculated. The search lets the guest push out a host atom that stays near, but adds no other defect to the ideal crystal. This is diffusion through the perfect lattice, while in a real film grain boundaries are often much faster.", "definitions": "The migration barrier is the highest saddle of the lowest path found on which the guest can travel without end, over the defect's lowest form. The highest saddle over the guest's own element is the solution energy plus the barrier. The guest comes from hexagonal close-packed Cd. The host's formation energy takes its carbon from diamond. A relaxation volume is by how much the defect would swell the crystal at a fixed shape (which the bulk modulus also assumes), and directions are on the conventional cell's three axes.", "known_errors": "Interstitials' barriers in compounds haven't been checked against measurements. In tests, a final mesh 1.6 times as dense moved 9 barriers by 0.01 eV on average (0.4% of their size, and 0.03 eV at most), and 21 vacancies' formation energies by 0.03 eV on average (1.4% of their size, and 0.13 eV at most). Cells of twice the size moved 14 barriers by 0.09 eV on average (3.0% of their size, and 0.39 eV at most), and 12 vacancies' formation energies by 0.07 eV on average (2.3% of their size, and 0.29 eV at most). VASP in our DFT code's place moved 7 barriers by 0.01 eV on average (0.3% of their size, and 0.02 eV at most), and 4 vacancies' formation energies by 0.01 eV on average (0.3% of their size, and 0.02 eV at most). The search can miss a lower path or form. Of 53 routes that a test searched again, twice as hard and with other potentials, 4 ended with a saddle or a resting form over 0.1 eV lower, and 2 with one that much higher, by up to 23% of the barrier. ", "host": {"name": "Ta₂AlC", "structure": "layered MAX phase", "space_group": "P6_3/mmc (194)", "r²SCAN lattice constants, Å": [3.076, 3.076, 13.93], "r²SCAN bulk modulus, GPa": 205, "supercell": "128 sites, at least 12.3 Å from their images", "formation energy, eV per atom": {"r²SCAN": -0.62, "PBEsol": -0.58, "RPBE": -0.56, "optB86b-vdW": -0.57}}, "values": {"migration barrier, eV": {"r²SCAN": 0.16, "PBEsol": 0.08, "RPBE": 0.22, "optB86b-vdW": 0.14}, "solution energy, eV": {"r²SCAN": 3.18, "PBEsol": 3.02, "RPBE": 3.18, "optB86b-vdW": 3.02}, "highest saddle over the guest's own element, eV": {"r²SCAN": 3.34, "PBEsol": 3.1, "RPBE": 3.4, "optB86b-vdW": 3.17}, "directions": "That barrier is for travel within the (0 0 1) plane or any equivalent.", "migration barrier in all three dimensions (an upper bound), eV": {"r²SCAN": 11.31, "PBEsol": 11.2, "RPBE": 10.84, "optB86b-vdW": 10.98}, "agreement": "r²SCAN, PBEsol, RPBE and optB86b-vdW put the migration barrier from 0.08 to 0.22 eV, a spread of 88% of r²SCAN's value."}, "rates": {"about": "Each is log₁₀ of a rate in s⁻¹, as ν exp(−E/kT) with that functional's energy. ν is 0.76 THz, the frequency in a sine-shaped well of the limiting hop's r²SCAN height, length and mass. That leaves out the entropy and the number of equivalent hops, which can add two or more decades, and an error of 0.1 eV is 0.75 decades at 400 °C. Where the barrier is under a few kT, this law doesn't hold.", "one interstitial's passages over the highest saddle": {"100 °C": {"r²SCAN": 9.7, "PBEsol": 10.8, "RPBE": 8.8, "optB86b-vdW": 9.9}, "400 °C": {"r²SCAN": 10.7, "PBEsol": 11.3, "RPBE": 10.2, "optB86b-vdW": 10.8}, "800 °C": {"r²SCAN": 11.1, "PBEsol": 11.5, "RPBE": 10.8, "optB86b-vdW": 11.2}}}, "the lowest form, in r²SCAN": {"form": "The guest is on a site of Al, 0.06 Å from its centre. Empty or shared site: Al (3.0 Å from the guest). An atom of Al (3.2 Å from the guest) lies off the sites, 2.41 Å from an atom of Al. An atom of Al (4.2 Å from the guest) lies off the sites, 2.4 Å from an atom of Al.", "guest's nearest atoms' distances, Å": {"Ta": [2.88, 2.88, 2.88, 2.88, 2.94, 2.94], "Al": [3.02, 3.03, 3.07, 3.15, 3.15, 3.16]}, "guest's moment, μB": 0.0, "relaxation volume, Å³": 16.7, "atoms around the guest (x y z from it, Å)": "Ta -1.54 -0.80 -2.29; Ta -1.54 -0.80 2.29; Ta 1.57 -0.83 2.27; Ta 1.57 -0.83 -2.27; Ta 0.00 1.86 2.28; Ta 0.00 1.86 -2.28; Al 1.57 -2.58 0.00; Al 1.46 2.66 0.00; Al 3.07 0.04 0.00; Al -1.48 2.78 0.00; Al -2.57 -1.83 0.00; Al -3.12 0.52 0.00"}, "the highest saddle, in r²SCAN": {"on a hop in which": "an atom of Al moves 2.7 Å, the guest moves 2.15 Å, an atom of Al moves 1.78 Å and an atom of Al moves 1.65 Å", "guest's nearest atoms' distances, Å": {"Al": [2.41, 2.42, 2.45], "Ta": [2.83, 2.83, 2.85, 2.85, 2.91, 2.91]}, "guest's moment, μB": 0.0, "relaxation volume, Å³": 17.2, "atoms around the guest (x y z from it, Å)": "Al 2.19 -1.00 0.00; Al -0.64 2.33 0.00; Al -1.75 -1.71 0.00; Ta -1.54 0.79 2.24; Ta -1.54 0.79 -2.24; Ta 1.58 0.79 -2.24; Ta 1.58 0.79 2.24; Ta 0.04 -1.88 2.21; Ta 0.04 -1.88 -2.21; C 0.03 -0.11 -3.48; C 0.03 -0.11 3.48"}, "path": {"about": "Energies here are r²SCAN's with the quicker settings, over form A, which is the lowest with the final ones. These hops can be repeated without end, and each round advances the guest by 3.08 Å along [1 0 0] on average.", "forms": {"A": {"energy, eV": 0.0, "form": "The guest is on a site of Al, 0.06 Å from its centre. Empty or shared site: Al (3.0 Å from the guest). An atom of Al (3.2 Å from the guest) lies off the sites, 2.41 Å from an atom of Al. An atom of Al (4.2 Å from the guest) lies off the sites, 2.4 Å from an atom of Al."}, "B": {"energy, eV": 0.12, "form": "The guest is on a site of Al, 0.62 Å from its centre. An atom of Al (2.4 Å from the guest) lies off the sites, 2.35 Å from an atom of Al."}, "C": {"energy, eV": 0.12, "form": "The guest lies off the sites, 0.89 Å from the nearest. Empty or shared site: Al (0.9 Å from the guest). An atom of Al (2.4 Å from the guest) lies off the sites, 2.36 Å from an atom of Al."}, "D": {"energy, eV": 0.04, "form": "The guest is on a site of Al, 0.11 Å from its centre. An atom of Al (3.6 Å from the guest) lies off the sites, 2.37 Å from an atom of Al."}}, "hops": [{"from": "B", "to": "C", "in which": "the guest moves 0.44 Å", "top, eV": 0.12}, {"from": "C", "to": "D", "in which": "an atom of Al moves 2.7 Å, the guest moves 2.15 Å, an atom of Al moves 1.78 Å and an atom of Al moves 1.65 Å", "top, eV": 0.15}, {"from": "D", "to": "A", "in which": "an atom of Al moves 0.82 Å", "top, eV": 0.14}, {"from": "A", "to": "A", "in which": "an atom of Al moves 1.1 Å and an atom of Al moves 1.1 Å", "top, eV": 0.1}, {"from": "A", "to": "D", "in which": "an atom of Al moves 0.82 Å", "top, eV": 0.14}, {"from": "D", "to": "C", "in which": "an atom of Al moves 2.7 Å, the guest moves 2.15 Å, an atom of Al moves 1.78 Å and an atom of Al moves 1.65 Å", "top, eV": 0.15}, {"from": "C", "to": "B", "in which": "the guest moves 0.44 Å", "top, eV": 0.12}]}, "run_times": ["r²SCAN relaxation of the perfect supercell, in our DFT code (128 atoms): 80 s on 16 vCPUs (AMD EPYC).", "r²SCAN single points at the full cutoff, on the fine mesh with a search for lower electronic states, and on the coarse mesh, in our DFT code (128 atoms): 468 s on 32 vCPUs (AMD EPYC).", "single points in PBEsol, RPBE, optB86b-vdW, in our DFT code (128 atoms): 204 s on 8 vCPUs (AMD EPYC).", "relaxations of a reference crystal or molecule in each functional, in our DFT code, 10 runs (1 to 8 atoms): 4 to 43 s each on 8 vCPUs (AMD EPYC, AMD EPYC 9755, Intel Xeon, Intel Xeon 6975P-C).", "a search for forms and paths with the learned potential PET-OMat-S 1.0, which only proposes structures, 2 runs (129 atoms): 1,775 to 2,120 s each on 8 vCPUs (AMD EPYC, Intel Xeon).", "a stretch of the search for the lowest path, which is many r²SCAN relaxations and elastic bands, in our DFT code (129 atoms): 1,273 s on one H100.", "r²SCAN single points at the full cutoff, on the fine mesh with a search for lower electronic states, and on the coarse mesh, in our DFT code, 8 runs (129 atoms): 31 to 49 s each on one H100.", "single points in PBEsol, RPBE, optB86b-vdW, in our DFT code (129 atoms): 42 s on one H100."]}